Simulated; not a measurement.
{"film": "amorphous Ga–Zn oxide (Ga:Zn = 1:2)", "defect": "one added O", "method": "Plane-wave PAW DFT in our DFT code, at the one k-point (¼, ¼, ¼) and at the film's own fixed lattice. r²SCAN found the structures, with the middle of a smooth cutoff at 330 eV in the searches and then at 540 eV. HSE06, DD-PBE0 and HISS are single points at those structures, at 510 eV. DD-PBE0 has 1/ε∞ = 0.302 of exact exchange, by the film's calculated ε∞, and HISS is a double range-separated hybrid. An even number of electrons was relaxed without spin, and then tested for a lower magnetic state in r²SCAN, but in the hybrids only at a peroxide's saddles with a narrow gap. \"HSE06, relaxed\" is no single point, but has each structure converged again in HSE06. At each charge DFT relaxed starting structures about the site. Where a first round of those gave a form of the wanted sort, with an even number of electrons, a learned potential proposed more. The lowest form of that sort was taken, which needn't be the lowest in the cell. Where hops were searched, it then settled, step by step, into any lower minimum that it reaches with its charge kept, either over less than 0.2 eV or, if that minimum is no hop away, by a way no higher than its lowest hop. The film wasn't annealed about it. At −2 the added O is an oxide ion like the rest, and is taken to be the one that is left over when all O are matched to the perfect film's sites by the least movement. At 0 two O are bonded, as a peroxide. The first starts lay within about 3.5 Å of the chosen O, and were followed wherever they relaxed to. The charge −1, which has one hole within 4.2 Å of the added O, was searched from their forms. A single hole counts as trapped if two atoms have at least 0.45 of its spin in r²SCAN, by Hirshfeld's moments. r²SCAN tends to spread a hole, and to distort the film too little about it. It may find none where a hybrid would, and the hybrids' single points may bind one too weakly. That, or a missed form, would make the correlation energy U too low. So a hole was also relaxed in HSE06 directly, with the metals pushed back from one O near the defect, and the spin set there. It began from r²SCAN's lowest minimum, or from the form with no hole, and r²SCAN's starts may include its result. In \"HSE06, relaxed\", levels and comparisons between sites take the lower of the two forms, unless that hole went over 4.2 Å away. Where it's over 0.1 eV the lower, those comparisons leave out the other methods' values that involve this charge, as a film's means always do. They leave out those values in every method where HSE06's hole didn't stay at the defect, and r²SCAN's lies over 0.2 eV above one that spread or went elsewhere. A hop moves the defect by over 1.5 Å, or changes which anions are bonded to each other. It keeps its charge all the way, and in r²SCAN has a barrier back of at least 0.15 eV. Ways on which the charge leaves for a band weren't aimed at, and don't count. An oxide ion often moves by pushing on the next, so any O within 3 Å of it may make that move. But where the spare's own place moves no more than 1.5 Å, it's called a rearrangement, and isn't ranked among the ion's hops. A peroxide's paths were searched without spin, so a lower one on which its two holes part would be missed. A hop's barrier is r²SCAN's highest saddle over the start, with no zero-point energy or correction for images. Where it has several, those within 0.1 eV of that one were tested too, and some lower ones, as where its prefactor is large. So was every saddle at which a peroxide's bond is over 1.6 Å long, or shared with a third O, as the hybrids raise those. Its rate adds the waiting time over any of them that lengthens the wait by a quarter or more in some method. An untested one may still be the slowest. A rate is along that one way, and counts no time in any minimum but the start. A hop's end may fall further. A single hop may be undone, so these aren't the activation energies of diffusion. Rates are from harmonic transition-state theory with quantum modes and no thermal expansion, times Skodje and Truhlar's tunnelling factor for a parabolic barrier. A prefactor is one saddle's rate divided by exp(−barrier/kT), so it includes the zero-point energy, which the barrier leaves out. Every method's rate has r²SCAN's prefactor, in which any other mode within 15 cm⁻¹ of zero counts as 15. A hop is a site's lowest of its sort in r²SCAN, even where the defect would sooner ionise. A site has no value where none of that sort was converged, and may have none where its search suggests a lower one, so those that have one needn't be typical. Nor has it one in a method in which the hop is shallow, with a filled level at its start or a counted saddle over the conduction edge or within 0.3 eV of it. Of a site's hops that end with the same sort of bonds among anions, only the lowest counts, and none does where a lower way was left unjoined. Two sites that lead to one form and hop count once. Each quantity is over the sites that have it in all the methods shown, if there are at least four, and a method that lacks over a fifth of its sites isn't shown. Any groups are by the metals about the defect's anion at the start.", "film's_making": "The film is modelled by 7 cubic, periodic and stoichiometric cells of 156 atoms, with no surface and no hydrogen of their own. A learned potential cooled each from a melt, at 30 K/ps from 1,900 to 700 K, at no pressure. Most compositions were cooled more slowly, but those like this one then tend to crystallise. 1 more of this film's cells was dropped for beginning to crystallise. r²SCAN relaxed the cells to zero pressure, though a cube keeps a shear stress of about 1 GPa, and aged them: it put a vacancy (neutral, and +2) or a proton at each O, or a hydride beside each metal atom, relaxed, undid that and relaxed again, and kept any form that was over 0.04 eV lower with no O–O or metal–metal bond. A wider search can still find lower ones. A sputtered or ALD film isn't made so, and its structure may differ.", "known_errors": {"hops": "At 14 sites of seven such defects in two compositions, r²SCAN's search was repeated with about twice the starts and paths. Two, of F and Cl in an O's place, found lower starts and hadn't ended. Of the others' 14 lowest barriers, eight stayed within 0.05 eV, and six fell, by 3 to 23%, so a lower hop is often missed. Converged again in cells four times as large, in r²SCAN at the lower cutoff, 13 barriers moved by 0.06 eV (root mean square; 4% of their mean), and one of them by about 20%. Another, which moves 26 atoms, didn't converge there. At the same structures, 94 r²SCAN barriers, none of them O₂'s, differed in VASP by 0.05 eV (root mean square; 4% of their mean), and the oxide ion's by 9%. Against the RPA at the same structures, 131 barriers of F, Cl, N₂ and the oxide ion differed by 8% in r²SCAN, 4% in HSE06, 5% in DD-PBE0 and 14% in HISS (root mean squares, over their mean of 1.3 eV). But 31 of a peroxide were on average 5% under the RPA's in r²SCAN, and 28% over it in HSE06, 33% in DD-PBE0 and 55% in HISS. These defects' prefactors weren't tested, and nor was the harmonic approximation."}, "lab_check": {"hops": "We know of no measured barrier or rate that is surely this defect's, so these values are unchecked."}, "density_g/cm³": 5.14, "sites": "14 in 7 cells, each an O that was chosen at random, apart from its cell's others", "of_which_are_in_a_lower_form_of_their_cell,_to_which_the_defect_led,_and_needn't_be_typical": 1, "sites_at_which_a_hop_was_found,_by_charge": {"−2": 14, "0": 14}, "the barrier of the lowest hop found at charge −2 (the spare oxide ion moves on), in eV": {"sites": 14, "mean": {"r²SCAN": 0.83, "HSE06": 0.88, "DD-PBE0": 0.91, "HISS": 0.99, "HSE06, relaxed": 0.89}, "standard_deviation": {"r²SCAN": 0.34, "HSE06": 0.37, "DD-PBE0": 0.4, "HISS": 0.5, "HSE06, relaxed": 0.37}, "least": {"r²SCAN": 0.28, "HSE06": 0.3, "HSE06, relaxed": 0.3}, "most": {"r²SCAN": 1.4, "HSE06": 1.51, "DD-PBE0": 1.61, "HISS": 1.85, "HSE06, relaxed": 1.51}, "HSE06's_mean_by_the_metals": {"GaZn2": "0.94 at 3 sites", "GaZn3": "0.90 at 3 sites"}, "note": "At 3 of them, in some method and with electrons at the conduction edge, the defect may sooner change its charge."}, "log10 of the rate per second of the lowest hop found at charge −2 (the spare oxide ion moves on), at 100 °C": {"sites": 14, "mean": {"r²SCAN": 2.1, "HSE06": 1.4, "DD-PBE0": 1.1, "HISS": 0.0, "HSE06, relaxed": 1.4}, "standard_deviation": {"r²SCAN": 4.2, "HSE06": 4.7, "DD-PBE0": 5.0, "HISS": 6.1, "HSE06, relaxed": 4.7}}, "log10 of the rate per second of the lowest hop found at charge −2 (the spare oxide ion moves on), at 250 °C": {"sites": 14, "mean": {"r²SCAN": 5.3, "HSE06": 4.8, "DD-PBE0": 4.5, "HISS": 3.8, "HSE06, relaxed": 4.8}, "standard_deviation": {"r²SCAN": 3.0, "HSE06": 3.3, "DD-PBE0": 3.5, "HISS": 4.4, "HSE06, relaxed": 3.3}}, "log10 of the rate per second of the lowest hop found at charge −2 (the spare oxide ion moves on), at 400 °C": {"sites": 14, "mean": {"r²SCAN": 7.0, "HSE06": 6.7, "DD-PBE0": 6.5, "HISS": 5.9, "HSE06, relaxed": 6.7}, "standard_deviation": {"r²SCAN": 2.3, "HSE06": 2.5, "DD-PBE0": 2.7, "HISS": 3.4, "HSE06, relaxed": 2.5}}, "the barrier of the lowest hop found at charge 0 (the O–O bond passes to another pair of O), in eV": {"sites": 14, "mean": {"r²SCAN": 1.05, "HSE06": 1.48, "DD-PBE0": 1.61, "HISS": 1.81, "HSE06, relaxed": 1.47}, "standard_deviation": {"r²SCAN": 0.28, "HSE06": 0.32, "DD-PBE0": 0.33, "HISS": 0.36, "HSE06, relaxed": 0.29}, "least": {"r²SCAN": 0.57, "HSE06": 0.9, "DD-PBE0": 0.99, "HISS": 1.11, "HSE06, relaxed": 0.9}, "most": {"r²SCAN": 1.55, "HSE06": 2.17, "DD-PBE0": 2.34, "HISS": 2.59, "HSE06, relaxed": 2.01}, "note": "At 14 of them, in some method and with electrons at the conduction edge, the defect may sooner change its charge."}, "log10 of the rate per second of the lowest hop found at charge 0 (the O–O bond passes to another pair of O), at 100 °C": {"sites": 13, "mean": {"r²SCAN": -0.9, "HSE06": -6.8, "DD-PBE0": -8.5, "HISS": -11.3, "HSE06, relaxed": -6.5}, "standard_deviation": {"r²SCAN": 3.4, "HSE06": 3.9, "DD-PBE0": 4.1, "HISS": 4.4, "HSE06, relaxed": 3.6}}, "log10 of the rate per second of the lowest hop found at charge 0 (the O–O bond passes to another pair of O), at 250 °C": {"sites": 13, "mean": {"r²SCAN": 3.1, "HSE06": -1.1, "DD-PBE0": -2.3, "HISS": -4.3, "HSE06, relaxed": -0.9}, "standard_deviation": {"r²SCAN": 2.4, "HSE06": 2.7, "DD-PBE0": 2.8, "HISS": 3.0, "HSE06, relaxed": 2.5}}, "log10 of the rate per second of the lowest hop found at charge 0 (the O–O bond passes to another pair of O), at 400 °C": {"sites": 13, "mean": {"r²SCAN": 5.4, "HSE06": 2.1, "DD-PBE0": 1.2, "HISS": -0.4, "HSE06, relaxed": 2.2}, "standard_deviation": {"r²SCAN": 1.8, "HSE06": 2.0, "DD-PBE0": 2.1, "HISS": 2.3, "HSE06, relaxed": 1.8}}}